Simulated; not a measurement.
{"material": "Cmcm CrB(010) on C2/c MgGeO₃(110)", "family": "metals on semiconductors and insulators", "design": {"substrate": "MgGeO3", "film": "CrB", "fit": 1}, "method": "One abrupt interface between two stoichiometric slabs in vacuum, at 0 K, with the film strained to the substrate. Indices are on the axes of each space group's standard setting. Each crystal was relaxed beforehand in r²SCAN+rVV10 in VASP. The learned potential PET-MAD ranked its faces and endings, and with D3 chose the arrangement, and but for magnetic metals and some other magnets set the film's thinning and inner displacements and each slab's far face, which DFT holds as they are. r²SCAN+rVV10 in our DFT code (PAW, 480 eV, dipole correction) relaxed up to 6 Å on each side of the interface, and the same atoms of each slab alone, for up to three pairs of endings. The values are those of the pair with the highest work of separation less the cost of its two cuts, which is the potential's less what the bare slabs gain in DFT. Band edges are those of the unstrained bulk crystals in HSE06, plus any spin–orbit shift from r²SCAN in VASP, lined up by the atoms' potentials in each slab's middle, and followed to the interface along any field there.", "check_against_measurements": {"summary": "The barriers were compared with published measurements on 249 pairs, whatever face was measured and with a pair's two barriers related by its measured gap, and were 0.45 eV off for electrons and 0.53 for holes (root mean square), with the largest misses on wide gaps. Their differences between two substrates under one metal beat predicting none, though for electrons only narrowly without the gaps of over 5 eV, but those between two metals on one substrate didn't: they were 0.44 eV off against 0.38, though 70% of those measured at 0.2 eV or more had the right sign. The works were compared with those of 62 pairs, mostly from liquid drops on ceramics or glass and then raised by 28% (the median by which the solid metals' calculated surface energies exceed their liquids' measured surface tensions), and were 0.76 J/m² too high on average, most of all on nitrides, SiC and diamond, and their differences were worse than predicting none (1.04 against 0.54 J/m²). The dipole is unchecked. Where two metals' barriers were calculated to differ by 0.65 eV or more, the measured difference was typically a third of that, so a ranking of metals is the calculation's, and may not hold in real contacts. The 25 electron barriers that were calculated at 0.6 eV or less, with 1.5 eV or more for holes, were 0.5 eV too low on average. About a fifth of the library was added after this comparison: most of its magnets, ordered alloys and semimetals, every crystal of over 24 atoms, and those with Pr, Nd or a noble gas. Eleven electron barriers with those metals, seven of them Cr's, were then 0.77 eV off, or 0.43 without Cr on BN, which was 2.2 eV too low. Three more were stopped unfinished.", "properties": {"electron barrier": {"bar": "missed, with an error in a change of substrate of 0.63 eV, against a bar of 0.40 and 1.31 for predicting no change", "least_change_taken_as_resolved": "0.65 eV"}, "hole barrier": {"bar": "missed, with an error in a change of substrate of 0.80 eV, against a bar of 0.40 and 1.71 for predicting no change", "least_change_taken_as_resolved": "0.8 eV"}}, "failed": {"a barrier's change between two metals on one substrate": "an error of 0.44 eV, against a bar of 0.40 and 0.38 for predicting no change", "work of separation": "an error in a change of 1.04 J/m², against a bar of 0.45 and 0.54 for predicting no change"}}, "known_limit": "Against measurements of liquid metals on crystals with a gap, this method's works of separation did worse than predicting no change. They are those of ideal, clean faces, and can be many times the measured ones, above all on diamond, SiC and nitrides.", "warnings": ["Nothing tests how far the two crystals would react in time, or whether this interface could be grown. Other faces, endings or oxygen contents can give very different values."], "caution": "Some of these results are doubtful; see the notes after them.", "substrate": {"formula": "MgGeO3", "space_group": "C2/c", "lattice_lengths_A": [9.559, 8.865, 5.145], "face": "(110)", "cells_in_the_ending": 1, "outer_planes_before_relaxing": "O, MgO at 0.6 Å, GeO at 1.2 Å, MgO at 1.6 Å", "on_the_relaxed_bare_face": "each element's outermost atom lies at a depth of 0.0 Å for O, 0.7 Å for Mg and 1.0 Å for Ge", "hse06_gap_eV": 4.59, "r2scan_rvv10_gap_without_spin_orbit_coupling_eV": 3.4, "spin_orbit_coupling_included": true, "bare_ionisation_energy_eV": 8.17, "bare_electron_affinity_eV": 3.58}, "film": {"formula": "CrB", "space_group": "Cmcm", "lattice_lengths_A": [2.905, 7.79, 2.899], "face": "(010)", "cells_in_the_ending": 1, "outer_planes_before_relaxing": "Cr, B at 0.6 Å, B at 1.6 Å, Cr at 2.3 Å", "on_the_relaxed_bare_face": "each element's outermost atom lies at a depth of 0.0 Å for Cr and 0.4 Å for B", "note": "The lattice lengths are the unstrained crystal's, and the bare levels the strained film's.", "bare_work_function_eV": 4.29}, "fit": "8 cells of CrB(010) on 2 of MgGeO₃(110), with [20-1] along [1-10], in 66.5 Å² and 216 atoms; the film is strained by +0.4% and −1.7% in the plane and +0.4% along its normal", "values": {"electron_barrier_eV": 0.62, "hole_barrier_eV": 3.97, "work_of_separation_J_per_m2": 1.53, "shortest_distance_across_A": 1.72, "interface_dipole_eV": 0.1}, "standard_errors": {}, "definitions": {"electron_barrier_eV": "The substrate's conduction edge less the Fermi level.", "hole_barrier_eV": "The Fermi level less the substrate's valence edge.", "work_of_separation_J_per_m2": "The energy to part the interface into two relaxed slabs, with the film still strained.", "shortest_distance_across_A": "The shortest distance between an atom of the substrate and one of the film.", "interface_dipole_eV": "How far joining raises the film's levels against the substrate's, from where a common vacuum level puts them."}, "search": ["the learned potential PET-MAD, with D3's dispersion, relaxed 32 placings of 2 pairs of endings, and has a work of separation of 1.63 J/m² for this one", "MgGeO₃ ends, before relaxing and in one cell of its face, in O, MgO at 0.6 Å, GeO at 1.2 Å, MgO at 1.6 Å", "CrB ends, before relaxing and in one cell of its face, in Cr, B at 0.6 Å, B at 1.6 Å, Cr at 2.3 Å"], "other_endings": ["in the same DFT with CrB ending in B, Cr at 0.6 Å, Cr at 2.3 Å, B at 2.9 Å, which ranks 0.59 J/m² behind: electron barrier 0.45 eV, hole barrier 4.14 eV, dipole +0.97 eV and work of separation 0.74 J/m², with a bare work function of 5.00 eV for CrB and B–O nearest across (its joined cell's furthest atom, of O, moved 0.30 Å)"], "bonding": "shortest distance across 1.72 Å (Cr–O, the film's atom first); contacts within 1.17 times their covalent radii and 0.7 Å of both atoms' shortest: Cr–O 7.5 per nm² at 1.72–2.24 Å, Cr–Ge 1.5 per nm² at 2.52 Å, Cr–Mg 3.0 per nm² at 2.76–3.05 Å", "structure": {"cell_A": [[-0.867, 6.461, 0.0], [-10.291, 0.0, 0.0], [0.0, 0.0, 44.8]], "symbols": "O Mg O Ge O Mg O O Ge O O Ge O O Mg O Ge O Mg O O Mg O Ge O Mg O O Ge O O Ge O O Mg O Ge O Mg O O Mg O Ge O Mg O O Ge O O Ge O O Mg O Ge O Mg O O Mg O Ge O Mg O O Ge O O Ge O O Mg O Ge O Mg O O Mg O Ge O Mg O O Ge O O Ge O O Mg O Ge O Mg O O Mg O Ge O Mg O O Ge O O Ge O O Mg O Ge O Mg O Cr B B Cr Cr B B Cr Cr B B Cr Cr B B Cr Cr B B Cr Cr B B Cr Cr B B Cr Cr B B Cr Cr B B Cr Cr B B Cr Cr B B Cr Cr B B Cr Cr B B Cr Cr B B Cr Cr B B Cr Cr B B Cr Cr B B Cr Cr B B Cr Cr B B Cr Cr B B Cr Cr B B Cr Cr B B Cr Cr B B Cr Cr B B Cr", "substrate_atoms": 120, "positions_from_the_learned_potential_A": [[-1.58, 6.32, 7.06], [-1.41, 1.53, 7.72], [-2.16, 3.43, 7.7], [-1.49, 4.98, 8.09], [-3.13, 1.02, 8.42], [-3.79, 2.86, 8.85], [-4.91, 4.7, 8.67], [-0.39, 1.97, 9.36], [-4.07, 6.11, 9.45], [-2.38, 5.46, 9.65], [-2.85, 2.82, 10.66], [-1.16, 2.24, 10.86], [-4.78, 6.4, 10.98], [-5.44, 3.66, 11.54], [-1.33, 5.56, 11.61], [-1.26, 0.99, 12.06], [-3.75, 3.4, 12.11], [-3.0, 4.87, 12.52], [-3.02, 0.2, 12.82], [-3.84, 2.1, 13.24], [-5.64, 5.88, 13.57], [-0.45, 1.31, 14.0], [-1.34, 3.11, 14.29], [-5.73, 4.58, 14.73], [-2.2, 0.52, 14.73], [-3.02, 2.4, 15.15], [-4.03, 4.31, 15.29], [-4.7, 1.5, 15.81], [-3.16, 5.74, 15.96], [-1.46, 5.17, 16.2], [-2.01, 2.42, 17.06], [-0.31, 1.85, 17.3], [-3.91, 6.09, 17.46], [-4.58, 3.29, 17.98], [-5.59, 5.2, 18.12], [-0.4, 0.62, 18.53], [-2.88, 3.01, 18.53], [-2.13, 4.49, 18.97], [-3.02, 6.28, 19.27], [-2.97, 1.72, 19.69], [-4.77, 5.5, 20.02], [-4.73, 0.93, 20.45], [-0.53, 2.72, 20.7], [-4.83, 4.17, 21.13], [-1.34, 0.15, 21.32], [-2.19, 2.04, 21.64], [-3.16, 3.91, 21.73], [-3.85, 1.15, 22.28], [-2.25, 5.29, 22.46], [-5.7, 4.72, 22.61], [-1.28, 2.35, 23.91], [-4.6, 1.4, 23.8], [-2.93, 5.33, 24.04], [-3.93, 2.74, 24.74], [-4.73, 4.65, 24.51], [-4.61, 0.02, 24.82], [-2.28, 2.61, 25.65], [-10.28, 4.87, 26.14], [-1.89, 5.79, 25.66], [-2.07, 0.85, 26.24], [-6.72, 6.32, 7.06], [-6.56, 1.53, 7.72], [-7.31, 3.43, 7.7], [-6.63, 4.98, 8.09], [-8.28, 1.02, 8.42], [-8.94, 2.86, 8.85], [-10.05, 4.7, 8.67], [-5.54, 1.97, 9.36], [-9.21, 6.11, 9.45], [-7.52, 5.46, 9.65], [-7.99, 2.82, 10.66], [-6.3, 2.24, 10.86], [-9.93, 6.4, 10.98], [-10.58, 3.66, 11.54], [-6.48, 5.56, 11.61], [-6.4, 0.99, 12.06], [-8.89, 3.4, 12.11], [-8.14, 4.87, 12.52], [-8.17, 0.2, 12.82], [-8.98, 2.1, 13.24], [-10.79, 5.88, 13.57], [-5.59, 1.31, 14.0], [-6.48, 3.11, 14.29], [-10.88, 4.58, 14.73], [-7.35, 0.52, 14.73], [-8.17, 2.4, 15.15], [-9.18, 4.31, 15.29], [-9.85, 1.5, 15.81], [-8.31, 5.74, 15.96], [-6.61, 5.17, 16.2], [-7.15, 2.42, 17.06], [-5.45, 1.85, 17.3], [-9.06, 6.09, 17.46], [-9.73, 3.29, 17.98], [-10.74, 5.2, 18.12], [-5.54, 0.62, 18.53], [-8.02, 3.01, 18.53], [-7.27, 4.49, 18.97], [-8.17, 6.28, 19.27], [-8.12, 1.72, 19.69], [-9.92, 5.5, 20.02], [-9.87, 0.93, 20.45], [-5.63, 2.72, 20.73], [-10.0, 4.15, 21.1], [-6.48, 0.15, 21.2], [-7.32, 2.03, 21.62], [-8.3, 3.93, 21.69], [-9.09, 1.37, 22.28], [-7.37, 5.32, 22.33], [-10.84, 4.72, 22.57], [-6.31, 2.07, 23.59], [-9.91, 1.66, 23.78], [-8.07, 5.62, 23.86], [-8.89, 2.95, 24.6], [-9.8, 4.93, 24.27], [-9.93, 0.17, 24.58], [-7.21, 2.58, 25.07], [-6.42, 4.03, 25.72], [-7.17, 5.92, 25.54], [-7.21, 1.12, 26.02], [-1.3, 4.58, 37.74], [-9.6, 4.18, 37.3], [-0.49, 3.37, 36.22], [-8.8, 2.97, 35.56], [-0.49, 3.37, 33.96], [-8.8, 2.97, 33.33], [-9.98, 2.16, 32.31], [-9.6, 4.18, 31.7], [-1.3, 4.59, 30.07], [-9.6, 4.18, 29.45], [-0.49, 3.33, 28.45], [-8.81, 2.94, 27.92], [-2.04, 0.54, 37.74], [-0.06, 0.14, 37.3], [-2.1, 5.79, 36.22], [-10.41, 5.39, 35.56], [-2.1, 5.79, 33.96], [-10.41, 5.39, 33.33], [-1.3, 4.58, 32.31], [-0.06, 0.14, 31.7], [-2.04, 0.53, 30.08], [-0.05, 0.13, 29.43], [-2.05, 5.73, 28.39], [-10.39, 5.3, 27.76], [-3.65, 2.97, 37.74], [-1.67, 2.56, 37.3], [-2.85, 1.76, 36.22], [-0.86, 1.35, 35.56], [-2.85, 1.76, 33.96], [-0.86, 1.35, 33.33], [-2.04, 0.54, 32.31], [-1.67, 2.56, 31.7], [-3.67, 3.0, 30.08], [-1.67, 2.57, 29.47], [-2.88, 1.81, 28.51], [-0.96, 1.33, 27.88], [-5.26, 5.39, 37.74], [-3.28, 4.98, 37.3], [-4.46, 4.18, 36.22], [-2.47, 3.78, 35.56], [-4.46, 4.18, 33.96], [-2.47, 3.77, 33.33], [-3.65, 2.97, 32.31], [-3.28, 4.99, 31.69], [-5.26, 5.39, 30.05], [-3.29, 4.99, 29.38], [-4.44, 4.23, 28.29], [-2.46, 3.73, 27.83], [-6.01, 1.35, 37.74], [-4.02, 0.95, 37.3], [-5.2, 0.14, 36.22], [-4.09, 6.2, 35.56], [-5.2, 0.14, 33.96], [-4.09, 6.2, 33.33], [-5.26, 5.39, 32.31], [-4.02, 0.95, 31.69], [-6.0, 1.34, 30.07], [-4.04, 0.93, 29.42], [-5.17, 0.11, 28.29], [-3.99, 6.31, 27.78], [-7.62, 3.77, 37.74], [-5.63, 3.37, 37.3], [-6.81, 2.56, 36.22], [-4.83, 2.16, 35.56], [-6.81, 2.56, 33.96], [-4.83, 2.16, 33.33], [-6.01, 1.35, 32.31], [-5.64, 3.37, 31.69], [-7.61, 3.79, 30.08], [-5.63, 3.4, 29.41], [-6.82, 2.57, 28.43], [-4.81, 2.18, 27.89], [-9.23, 6.2, 37.74], [-7.25, 5.79, 37.3], [-8.42, 4.99, 36.22], [-6.44, 4.58, 35.56], [-8.42, 4.99, 33.96], [-6.44, 4.58, 33.33], [-7.62, 3.77, 32.31], [-7.24, 5.79, 31.69], [-9.23, 6.19, 30.07], [-7.23, 5.8, 29.4], [-8.41, 5.0, 28.38], [-6.45, 4.53, 27.82], [-9.97, 2.16, 37.74], [-7.99, 1.75, 37.3], [-9.17, 0.95, 36.22], [-7.19, 0.55, 35.56], [-9.17, 0.95, 33.96], [-7.19, 0.54, 33.33], [-9.23, 6.2, 32.31], [-7.99, 1.76, 31.7], [-9.97, 2.15, 30.1], [-8.0, 1.74, 29.45], [-9.21, 0.92, 28.37], [-7.18, 0.59, 27.89]], "relaxed_positions_A": [[-1.58, 6.32, 7.06], [-1.41, 1.53, 7.72], [-2.16, 3.43, 7.7], [-1.49, 4.98, 8.09], [-3.13, 1.02, 8.42], [-3.79, 2.86, 8.85], [-4.91, 4.7, 8.67], [-0.39, 1.97, 9.36], [-4.07, 6.11, 9.45], [-2.38, 5.46, 9.65], [-2.85, 2.82, 10.66], [-1.16, 2.24, 10.86], [-4.78, 6.4, 10.98], [-5.44, 3.66, 11.54], [-1.33, 5.56, 11.61], [-1.26, 0.99, 12.06], [-3.75, 3.4, 12.11], [-3.0, 4.87, 12.52], [-3.02, 0.2, 12.82], [-3.84, 2.1, 13.24], [-5.64, 5.88, 13.57], [-0.45, 1.31, 14.0], [-1.34, 3.11, 14.29], [-5.73, 4.58, 14.73], [-2.2, 0.52, 14.73], [-3.02, 2.4, 15.15], [-4.03, 4.31, 15.29], [-4.7, 1.5, 15.81], [-3.16, 5.74, 15.96], [-1.46, 5.17, 16.2], [-2.01, 2.42, 17.06], [-0.31, 1.85, 17.3], [-3.91, 6.09, 17.46], [-4.58, 3.29, 17.98], [-5.59, 5.2, 18.12], [-0.4, 0.62, 18.53], [-2.88, 3.01, 18.53], [-2.13, 4.49, 18.97], [-3.02, 6.28, 19.27], [-2.97, 1.72, 19.69], [-4.77, 5.5, 20.02], [-4.73, 0.93, 20.45], [-0.53, 2.72, 20.67], [-4.83, 4.17, 21.14], [-1.34, 0.14, 21.3], [-2.17, 2.04, 21.68], [-3.15, 3.91, 21.71], [-3.85, 1.16, 22.27], [-2.25, 5.29, 22.46], [-5.71, 4.72, 22.61], [-1.28, 2.35, 23.89], [-4.61, 1.39, 23.78], [-2.93, 5.32, 24.02], [-3.94, 2.72, 24.73], [-4.73, 4.64, 24.54], [-4.63, -0.0, 24.78], [-2.28, 2.57, 25.64], [-10.4, 4.85, 26.15], [-1.9, 5.78, 25.66], [-2.09, 0.83, 26.2], [-6.72, 6.32, 7.06], [-6.56, 1.53, 7.72], [-7.31, 3.43, 7.7], [-6.63, 4.98, 8.09], [-8.28, 1.02, 8.42], [-8.94, 2.86, 8.85], [-10.05, 4.7, 8.67], [-5.54, 1.97, 9.36], [-9.21, 6.11, 9.45], [-7.52, 5.46, 9.65], [-7.99, 2.82, 10.66], [-6.3, 2.24, 10.86], [-9.93, 6.4, 10.98], [-10.58, 3.66, 11.54], [-6.48, 5.56, 11.61], [-6.4, 0.99, 12.06], [-8.89, 3.4, 12.11], [-8.14, 4.87, 12.52], [-8.17, 0.2, 12.82], [-8.98, 2.1, 13.24], [-10.79, 5.88, 13.57], [-5.59, 1.31, 14.0], [-6.48, 3.11, 14.29], [-10.88, 4.58, 14.73], [-7.35, 0.52, 14.73], [-8.17, 2.4, 15.15], [-9.18, 4.31, 15.29], [-9.85, 1.5, 15.81], [-8.31, 5.74, 15.96], [-6.61, 5.17, 16.2], [-7.15, 2.42, 17.06], [-5.45, 1.85, 17.3], [-9.06, 6.09, 17.46], [-9.73, 3.29, 17.98], [-10.74, 5.2, 18.12], [-5.54, 0.62, 18.53], [-8.02, 3.01, 18.53], [-7.27, 4.49, 18.97], [-8.17, 6.28, 19.27], [-8.12, 1.72, 19.69], [-9.92, 5.5, 20.02], [-9.87, 0.93, 20.45], [-5.62, 2.72, 20.7], [-9.99, 4.15, 21.11], [-6.49, 0.14, 21.19], [-7.31, 2.03, 21.63], [-8.29, 3.93, 21.67], [-9.09, 1.38, 22.27], [-7.38, 5.32, 22.34], [-10.84, 4.72, 22.57], [-6.32, 2.07, 23.55], [-9.92, 1.65, 23.77], [-8.09, 5.62, 23.86], [-8.9, 2.94, 24.6], [-9.82, 4.92, 24.31], [-9.96, 0.16, 24.55], [-7.2, 2.57, 25.04], [-6.43, 4.02, 25.66], [-7.17, 5.91, 25.56], [-7.18, 1.12, 25.98], [-1.3, 4.59, 37.77], [-9.61, 4.19, 37.34], [-0.5, 3.38, 36.25], [-8.81, 2.98, 35.6], [-0.5, 3.38, 33.99], [-8.81, 2.98, 33.37], [-9.99, 2.17, 32.34], [-9.61, 4.19, 31.72], [-1.31, 4.6, 30.1], [-9.6, 4.19, 29.45], [-0.5, 3.35, 28.49], [-8.83, 2.95, 27.95], [-2.05, 0.55, 37.77], [-0.07, 0.15, 37.34], [-2.11, 5.8, 36.25], [-10.42, 5.4, 35.6], [-2.11, 5.8, 33.99], [-10.42, 5.4, 33.37], [-1.31, 4.59, 32.34], [-0.07, 0.15, 31.71], [-2.05, 0.53, 30.09], [-0.07, 0.15, 29.44], [-2.07, 5.76, 28.41], [-10.41, 5.32, 27.8], [-3.66, 2.98, 37.77], [-1.68, 2.57, 37.34], [-2.86, 1.76, 36.25], [-0.87, 1.36, 35.6], [-2.86, 1.77, 33.99], [-0.87, 1.36, 33.37], [-2.05, 0.55, 32.34], [-1.68, 2.57, 31.72], [-3.68, 3.0, 30.1], [-1.68, 2.57, 29.48], [-2.89, 1.81, 28.5], [-0.95, 1.36, 27.91], [-5.27, 5.4, 37.77], [-3.29, 4.99, 37.34], [-4.47, 4.19, 36.25], [-2.48, 3.79, 35.6], [-4.47, 4.19, 33.99], [-2.48, 3.78, 33.37], [-3.66, 2.98, 32.34], [-3.29, 5.0, 31.71], [-5.27, 5.4, 30.08], [-3.3, 5.0, 29.39], [-4.46, 4.23, 28.31], [-2.45, 3.75, 27.86], [-6.02, 1.36, 37.77], [-4.03, 0.96, 37.34], [-5.21, 0.15, 36.25], [-4.1, 6.21, 35.6], [-5.21, 0.15, 33.99], [-4.1, 6.21, 33.37], [-5.27, 5.4, 32.34], [-4.03, 0.96, 31.71], [-6.02, 1.35, 30.1], [-4.05, 0.94, 29.43], [-5.19, 0.12, 28.31], [-4.01, 6.31, 27.83], [-7.63, 3.78, 37.77], [-5.64, 3.38, 37.34], [-6.82, 2.57, 36.25], [-4.84, 2.17, 35.6], [-6.82, 2.57, 33.99], [-4.84, 2.17, 33.37], [-6.02, 1.36, 32.34], [-5.65, 3.38, 31.71], [-7.62, 3.8, 30.1], [-5.64, 3.4, 29.42], [-6.84, 2.58, 28.45], [-4.85, 2.17, 27.95], [-9.24, 6.21, 37.77], [-7.26, 5.8, 37.34], [-8.43, 4.99, 36.25], [-6.45, 4.59, 35.6], [-8.43, 5.0, 33.99], [-6.45, 4.59, 33.37], [-7.63, 3.78, 32.34], [-7.25, 5.8, 31.71], [-9.24, 6.2, 30.09], [-7.24, 5.81, 29.39], [-8.43, 5.01, 28.4], [-6.47, 4.53, 27.85], [-9.98, 2.17, 37.77], [-8.0, 1.76, 37.34], [-9.18, 0.96, 36.25], [-7.2, 0.56, 35.6], [-9.18, 0.96, 33.99], [-7.2, 0.55, 33.37], [-9.24, 6.21, 32.34], [-8.0, 1.77, 31.72], [-9.97, 2.16, 30.13], [-8.01, 1.75, 29.45], [-9.22, 0.94, 28.4], [-7.19, 0.62, 27.89]], "largest_force_eV_per_A": 0.059}, "notes_on_the_results": {"warnings": ["The joined cell has rearranged, moving an atom of O in MgGeO₃ by 1.6 Å, and another search could end elsewhere.", "The crystals have begun to react or mix, and the values include that. These atoms have lost at least half of their shortest bonds to their own crystal, and are bonded to the other: 1 O of MgGeO₃ (from Ge to Cr)."]}, "run_times": ["structure search with the learned potential PET-MAD and D3 (216 atoms): 954 s on 16 vCPUs (AMD EPYC).", "r²SCAN+rVV10 potentials and edges of a bulk crystal in our DFT code (20 atoms): 7 s on 16 vCPUs (AMD EPYC).", "HSE06 band edges of a bulk crystal in our DFT code (20 atoms): 10 s on 16 vCPUs (AMD EPYC).", "r²SCAN+rVV10 relaxation of a slab in our DFT code, 5 runs (96 to 216 atoms): 99 to 1,033 s each on 16 vCPUs (AMD EPYC, Intel Xeon).", "r²SCAN+rVV10 single point of a slab in our DFT code, 2 runs (216 atoms): 288 to 489 s each on 60 vCPUs (AMD EPYC, Intel Xeon).", "r²SCAN+rVV10 single point of a slab in our DFT code, 3 runs (96 to 120 atoms): 87 to 182 s each on 16 vCPUs (AMD EPYC)."]}